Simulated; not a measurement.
{"formula": "MgIr4B3", "space_group": "Pmmm", "property": "orbital make-up of the electronic states", "method": {"name": "r²SCAN, with Löwdin's projections of the states", "program": "our DFT code", "known_error": "In our tests on 61 crystals, our DFT code and VASP agreed within 0.05 eV on a centre and 1 point on a share nine times in ten, but another choice of orbitals often changes a share by 10 to 60% of itself, and typically moves a centre by 0.1 eV, or by 0.3 for an early metal's d and 0.7 for a metal's p."}, "notes": ["Our DFT code projects the states on free atoms' orbitals, made orthogonal by Löwdin's method, and our own script averages over energy, so counts and shares are approximate.", "A shell's centre is the mean energy of the middle 80% of its filled states, over all its element's atoms, and its marks are the means around their 10% and 90% points. Its count includes its share of the bonds, so a formally empty shell has one too.", "Energies are from the Fermi level, and states are counted down to −12 eV, or −17 for B 2p. A shell may have gaps between its marks, so its centre is a mean and needn't be a level. Weight in a distant band can pull a mark far out, and the centre too.", "Densities of states are of both spins, and are converged to about 5%, except beside narrow peaks and in dips. Those at the Fermi level are averaged over about 0.1 eV, so beside a steep edge they take in its tail.", "The rest of the states lies in shells that aren't named, such as most elements' outer s, or in no orbital, as between the atoms. Most metals' empty p shells aren't projected on, so their neighbours' counts and shares take in part of that weight.", "These states are calculated without spin–orbit coupling, which would split Ir 5d."], "values": {"filled_shells": {"Ir 5d": {"electrons_per_atom": 7.9, "centre_eV": -3.79, "lower_mark_eV": -7.4, "upper_mark_eV": -1.1}, "B 2p": {"electrons_per_atom": 2.5, "centre_eV": -5.26, "lower_mark_eV": -8.6, "upper_mark_eV": -1.8}}, "states_at_the_fermi_level_per_eV_per_atom": 0.26, "mean_states_per_eV_per_atom_in_ranges_from_the_fermi_level": {"−1.5 to 0 eV": 0.53, "−0.3 to 0 eV": 0.3, "0 to 0.3 eV": 0.23, "0 to 1.5 eV": 0.23}, "shares_at_the_fermi_level_percent": {"Ir 5d": 71, "B 2p": 15, "the rest": 14}, "states_at_the_fermi_level_per_eV_per_atom_of_its_element": {"Ir 5d": 0.37, "B 2p": 0.1}}, "structure": {"cell": {"a": 2.815, "b": 2.846, "c": 23.535}, "sites": [["Mg", "1a", 0, 0, 0], ["Mg", "1d", 0.5, 0, 0.5], ["Ir", "2q", 0, 0, 0.3062], ["Ir", "2r", 0, 0.5, 0.4137], ["Ir", "2s", 0.5, 0, 0.1977], ["Ir", "2t", 0.5, 0.5, 0.0875], ["B", "2q", 0, 0, 0.1228], ["B", "2r", 0, 0.5, 0.2399], ["B", "2s", 0.5, 0, 0.3758]], "relaxed_in": "r²SCAN", "starting_structure": "a guess, made by putting other elements into another crystal's structure, and relaxing or resizing it with learned potentials"}, "ground_state": {"method": "r²SCAN", "program": "our DFT code", "energy_above_hull_meV_per_atom": 7, "magnetic_order": "none"}, "notes_on_the_results": {"notes": ["Within 1.5 eV of the Fermi level the density of states, per eV and atom and averaged over about 0.1 eV, is highest (0.73) at −1.45 eV. Within 1.5 eV of the Fermi level it is lowest (0.18) at +0.85 eV."]}, "run_times": {"this_property": ["Our DFT code, r²SCAN single point with density of states (16 atoms, 468 k-points, 1,587-point k-mesh for the density of states): 39 s on 16 vCPUs (AMD EPYC)."]}}